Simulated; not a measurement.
{"subject": "Diffusion of S along the Σ13 (320)[001] symmetric tilt boundary of Cu (fcc)", "series": ["Solutes and the host's own atoms diffusing along the Σ13 (320)[001] symmetric tilt boundary of Cu (fcc), in which the moving element changes", "Diffusion of S along grain boundaries of Cu (fcc), in which the boundary changes", "Diffusion of S along the Σ13 (320)[001] symmetric tilt boundary of metals, in which the host changes"], "method": "Plane-wave PAW r²SCAN, at a cutoff of 450 eV, with no spin–orbit coupling, zero-point energy, tunnelling or entropy. The periodic cell has 150 sites and one defect, 8.4 Å from its images. Its size is fixed, as are the atoms at its second boundary, 12.6 Å away. The perfect crystal's cell has 108 sites, and meshes that are about as dense. A learned potential proposed the defect's forms and the hops between them, some of several atoms at once, within about 4.5 Å of the boundary. An optimiser of ours then relaxed on r²SCAN's forces the forms that might be lowest, and the forms and saddles of the lowest routes, aiming at 0.03 eV/Å, on 6 k-points and with a Gaussian smearing of 0.25 eV. Those runs had no spin. It passed by those of the host's hops that the potential, corrected by the case's DFT results, put about 0.3 eV or more under their route's top. Hops in which atoms pass from site to site in a ring round the cell were left out. Each relaxed hop was traced from end to end, in steps that move no atom by more than about 1 Å, so a short one may have no points but its ends and its top. No frequencies were calculated. Each energy is a single point on 35 k-points, with a search for lower electronic states, extrapolated from a smearing of 0.15 eV. There the program solves a few k-points and interpolates to the rest, and the search's trials take a coarser mesh. The other methods are such single points on r²SCAN's deciding structures, on 35 k-points, scaled to their own volume of Cu: PBEsol (360 eV, lengths × 0.9964) and RPBE (360 eV, lengths × 1.0269). Lengths, charges and moments are r²SCAN's. A route is a chain of hops that carries S on without end, at least partly along the named direction, and its migration barrier is its highest point over that defect's lowest form. A guest and its vacancy or extra atom travel together, within about half the cell's width, so routes on which they part are left out. Each activation energy counts from the lowest state in its own cell, so where the boundary binds the mover it can have a higher one than the crystal and still carry more. An activation energy adds the cost of forming that defect from the lowest state of S in the same cell, with the host's atoms taken from or given to the perfect crystal.", "known_errors": "In random cases without a gap, a second search, twice as hard and on another potential, changed the easiest direction's value by 0.03 eV on average (2% of the mean value), and by over 0.1 eV in 4 of 32, and the other direction's by 0.02 eV on average (1% of the mean value), and by over 0.1 eV in 3 of 32. In tests, mostly of metals' grain boundaries, a new search in a cell of about twice the area changed the easiest direction's value by 0.15 eV on average (8% of the mean value), and by over 0.1 eV in 7 of 12, and the other direction's by 0.13 eV on average (6% of the mean value), and by over 0.1 eV in 3 of 11. One ordered boundary or interface at 0 K isn't a real one, which is more disordered and has many routes.", "lab_check": "This sort missed its lab check, of activation energies in metals. Differences between guests in one metal were off by 0.41 eV, or 148% of their measured size. Differences between metals' self-diffusion were off by 0.50 eV, or 54% of their measured size. Most guests' measurements are of the triple product, which includes segregation, and were compared with the route's top over the guest in the perfect crystal. The median of three of our higher-energy boundaries stood for a polycrystal. Each was taken in its easiest direction, though a real polycrystal needs the harder ones too.", "clean_boundary": {"method": "r²SCAN", "crystal": "fcc", "sigma": 13, "disorientation_deg": 22.62, "energy_J_m2": 0.842, "excess_volume_A": 0.23, "work_of_separation_J_m2": 3.01, "roomiest_hole_radius_A": 1.97, "roomiest_hole_radius_in_the_bulk_A": 1.79, "repeat_in_coincidence_cells": 1, "found_by": "A search of 3,648 trials on interatomic potentials, ranked by the learned PET-MAD, varied the grains' slide, the boundary's number of atoms and its repeat, at the crystal's composition. r²SCAN relaxed the lowest candidates, and this is the lowest of those that ended soundly, or the simplest that ties with it. Another form lies within 3% of its energy."}, "doubts": ["Some of these results are doubtful; see the notes after them."], "in_the_perfect_crystal": [{"defect": "S on a site", "searched": {"PET-MAD": {"starts": 5, "forms": 1}, "r²SCAN": {"forms": 1}}, "forms": [{"form": "A", "S": {"neighbours_A": {"Cu": [2.55, 2.55, 2.55, 2.56, 2.56, 2.56, 2.56, 2.56, 2.57, 2.57, 2.57, 2.57]}, "next_atom_beyond_those_A": 3.59, "Voronoi_volume_A3": 11.9, "from_the_nearest_Cu_site_A": 0.01, "Bader_charge_e": -0.75}, "over_the_lowest_form_eV": {"r²SCAN": 0.0}}], "lowest_form_over_the_lowest_state_of_S_here_eV": {"r²SCAN": 0.0, "PBEsol": 0.0, "RPBE": 0.0}}, {"defect": "S in place of Cu, with one Cu vacancy", "searched": {"PET-MAD": {"starts": 20, "forms": 5, "paths": 9}, "r²SCAN": {"forms": 1, "paths": 2}}, "forms": [{"form": "A", "S": {"neighbours_A": {"Cu": [2.4, 2.4, 2.41, 2.41, 2.55, 2.58, 2.7, 2.71, 2.72, 2.72, 2.81]}, "next_atom_beyond_those_A": 3.39, "Voronoi_volume_A3": 13.1, "from_the_nearest_Cu_site_A": 0.29, "Bader_charge_e": -0.74}, "emptiest_Cu_site_before_it_was_emptied": {"neighbours_A": {"Cu": [2.53, 2.53, 2.53, 2.53, 2.53, 2.53, 2.53, 2.53, 2.53, 2.53, 2.53, 2.53]}, "next_atom_beyond_those_A": 3.58, "Voronoi_volume_A3": 11.4}, "nearest_atom_to_that_site_now_A": 2.24, "S_to_that_A": 2.24, "over_the_lowest_form_eV": {"r²SCAN": 0.0}}], "lowest_form_over_the_lowest_state_of_S_here_eV": {"r²SCAN": 0.73, "PBEsol": 0.87, "RPBE": 0.64}, "main_hops": [{"hop": 1, "between_forms": ["A", "A"], "atoms_that_move_A": [["S", 1.96]], "S_at_the_top": {"neighbours_A": {"Cu": [2.25, 2.26, 2.29, 2.29]}, "next_atom_beyond_those_A": 2.73, "Voronoi_volume_A3": 14.4, "Bader_charge_e": -0.71}, "top_over_its_two_ends_eV": {"r²SCAN": [0.2, 0.2]}, "top_over_the_lowest_form_eV": {"r²SCAN": 0.2}}, {"hop": 2, "between_forms": ["A", "A"], "atoms_that_move_A": [["Cu", 2.5]], "Cu_at_the_top": {"neighbours_A": {"S": [2.25], "Cu": [2.34, 2.36, 2.36, 2.75, 2.75, 2.75, 2.76]}, "next_atom_beyond_those_A": 3.29, "Voronoi_volume_A3": 14.5, "Bader_charge_e": 0.2}, "top_over_its_two_ends_eV": {"r²SCAN": [0.74, 0.74]}, "top_over_the_lowest_form_eV": {"r²SCAN": 0.74}}], "lowest_route_in_any_direction": {"hops_in_a_repeat": 4, "repeat_A": 2.53, "highest_hop": 2, "migration_barrier_eV": {"r²SCAN": 0.74, "PBEsol": 0.74, "RPBE": 0.64}}}, {"defect": "S as an interstitial, or on a site beside an interstitial Cu atom", "not_calculated": "The learned potential put this defect's forms, and any routes that it found, over 1 eV above another's."}], "at_the_boundary": [{"defect": "S on a site", "searched": {"PET-MAD": {"starts": 26, "forms": 10}, "r²SCAN": {"forms": 1}}, "forms": [{"form": "A", "S": {"height_A": 1.2, "neighbours_A": {"Cu": [2.23, 2.34, 2.38, 2.39, 2.41, 2.42, 2.45, 2.51, 2.52]}, "next_atom_beyond_those_A": 3.02, "Voronoi_volume_A3": 11.1, "from_the_nearest_Cu_site_A": 0.18, "Bader_charge_e": -0.8}, "over_the_lowest_form_eV": {"r²SCAN": 0.0}}], "lowest_form_over_the_lowest_state_of_S_here_eV": {"r²SCAN": 0.0, "PBEsol": 0.0, "RPBE": 0.0}}, {"defect": "S in place of Cu, with one Cu vacancy", "searched": {"PET-MAD": {"starts": 207, "forms": 167, "paths": 362}, "r²SCAN": {"forms": 20, "paths": 9, "further_tops_looked_at": 19}}, "forms": [{"form": "A", "S": {"height_A": 1.24, "neighbours_A": {"Cu": [2.23, 2.27, 2.34, 2.4, 2.41, 2.42, 2.44, 2.46, 2.49]}, "next_atom_beyond_those_A": 3.21, "Voronoi_volume_A3": 10.8, "from_the_nearest_Cu_site_A": 0.26, "Bader_charge_e": -0.83}, "emptiest_Cu_site_before_it_was_emptied": {"height_A": 1.13, "neighbours_A": {"Cu": [2.27, 2.36, 2.41, 2.41, 2.45, 2.45, 2.51, 2.51, 2.53, 2.68]}, "next_atom_beyond_those_A": 3.32, "Voronoi_volume_A3": 11.3}, "nearest_atom_to_that_site_now_A": 1.81, "S_to_that_A": 3.49, "over_the_lowest_form_eV": {"r²SCAN": 0.0}}, {"form": "B", "S": {"height_A": 0.01, "neighbours_A": {"Cu": [2.29, 2.39, 2.4, 2.48, 2.48, 2.49, 2.5]}, "next_atom_beyond_those_A": 3.32, "Voronoi_volume_A3": 13.3, "from_the_nearest_Cu_site_A": 1.25, "Bader_charge_e": -0.75}, "emptiest_Cu_site_before_it_was_emptied": {"height_A": 1.13, "neighbours_A": {"Cu": [2.27, 2.36, 2.41, 2.41, 2.45, 2.45, 2.51, 2.51, 2.53, 2.68]}, "next_atom_beyond_those_A": 3.32, "Voronoi_volume_A3": 11.3}, "nearest_atom_to_that_site_now_A": 1.27, "S_to_that_A": 1.27, "over_the_lowest_form_eV": {"r²SCAN": 0.03}}, {"form": "C", "S": {"height_A": 0.01, "neighbours_A": {"Cu": [2.16, 2.16, 2.22, 2.22, 2.3, 2.52, 2.53]}, "next_atom_beyond_those_A": 2.96, "Voronoi_volume_A3": 11.6, "from_the_nearest_Cu_site_A": 1.9, "Bader_charge_e": -0.8}, "emptiest_Cu_site_before_it_was_emptied": {"height_A": 1.13, "neighbours_A": {"Cu": [2.27, 2.36, 2.41, 2.41, 2.45, 2.45, 2.51, 2.51, 2.53, 2.68]}, "next_atom_beyond_those_A": 3.32, "Voronoi_volume_A3": 11.3}, "nearest_atom_to_that_site_now_A": 2.05, "S_to_that_A": 2.22, "over_the_lowest_form_eV": {"r²SCAN": 0.47}}, {"form": "D", "S": {"height_A": 1.2, "neighbours_A": {"Cu": [2.37, 2.47, 2.47, 2.47, 2.49, 2.5, 2.53, 2.7, 2.73, 2.74, 2.76, 2.84]}, "next_atom_beyond_those_A": 3.53, "Voronoi_volume_A3": 12.0, "from_the_nearest_Cu_site_A": 0.09, "Bader_charge_e": -0.76}, "emptiest_Cu_site_before_it_was_emptied": {"height_A": 1.13, "neighbours_A": {"Cu": [2.27, 2.36, 2.41, 2.41, 2.45, 2.45, 2.51, 2.51, 2.53, 2.68]}, "next_atom_beyond_those_A": 3.32, "Voronoi_volume_A3": 11.3}, "nearest_atom_to_that_site_now_A": 1.73, "S_to_that_A": 4.86, "over_the_lowest_form_eV": {"r²SCAN": 0.71}}, {"form": "E", "S": {"height_A": 0.01, "neighbours_A": {"Cu": [2.3, 2.31, 2.35, 2.35, 2.42, 2.42]}, "next_atom_beyond_those_A": 3.25, "Voronoi_volume_A3": 14.1, "from_the_nearest_Cu_site_A": 1.51, "Bader_charge_e": -0.77}, "emptiest_Cu_site_before_it_was_emptied": {"height_A": 1.27, "neighbours_A": {"Cu": [2.47, 2.49, 2.49, 2.51, 2.51, 2.53, 2.54, 2.59, 2.62, 2.62, 2.65, 2.65]}, "next_atom_beyond_those_A": 3.49, "Voronoi_volume_A3": 11.8}, "nearest_atom_to_that_site_now_A": 1.52, "S_to_that_A": 1.52, "over_the_lowest_form_eV": {"r²SCAN": 0.85}}], "lowest_form_over_the_lowest_state_of_S_here_eV": {"r²SCAN": 0.18, "PBEsol": 0.17, "RPBE": 0.14}, "main_hops": [{"hop": 1, "between_forms": ["B", "one that isn't listed"], "atoms_that_move_A": [["Cu", 2.18], ["Cu", 1.98], ["S", 1.32]], "S_at_the_top": {"height_A": 1.01, "neighbours_A": {"Cu": [2.33, 2.39, 2.41, 2.43, 2.44, 2.44, 2.45, 2.48, 2.5]}, "next_atom_beyond_those_A": 2.99, "Voronoi_volume_A3": 11.6, "Bader_charge_e": -0.79}, "top_over_the_lowest_form_eV": {"r²SCAN": 0.64}}, {"hop": 2, "between_forms": ["C", "A"], "atoms_that_move_A": [["S", 2.29], ["Cu", 1.61]], "S_at_the_top": {"height_A": 0.61, "neighbours_A": {"Cu": [2.14, 2.15, 2.3, 2.38, 2.44, 2.55, 2.56]}, "next_atom_beyond_those_A": 2.85, "Voronoi_volume_A3": 12.0, "Bader_charge_e": -0.78}, "top_over_its_two_ends_eV": {"r²SCAN": [0.19, 0.66]}, "top_over_the_lowest_form_eV": {"r²SCAN": 0.66}}, {"hop": 3, "between_forms": ["D", "E"], "atoms_that_move_A": [["Cu", 2.46], ["Cu", 2.04], ["S", 1.44]], "S_at_the_top": {"height_A": 0.71, "neighbours_A": {"Cu": [2.33, 2.34, 2.46, 2.5, 2.52, 2.54, 2.69, 2.76, 2.79, 2.89]}, "next_atom_beyond_those_A": 3.04, "Voronoi_volume_A3": 12.8, "Bader_charge_e": -0.75}, "top_over_its_two_ends_eV": {"r²SCAN": [0.55, 0.41]}, "top_over_the_lowest_form_eV": {"r²SCAN": 1.27}}], "lowest_route_along_[001]": {"hops_in_a_repeat": 6, "repeat_A": {"[001]": 3.58, "[2-30]": 0.0}, "highest_hop": 2, "migration_barrier_eV": {"r²SCAN": 0.66, "PBEsol": 0.74, "RPBE": 0.57}}, "lowest_route_along_[2-30]": {"highest_hop": 3, "migration_barrier_eV": {"r²SCAN": 1.27, "PBEsol": 1.32, "RPBE": 1.08}}}, {"defect": "S as an interstitial, or on a site beside an interstitial Cu atom", "searched": {"PET-MAD": {"starts": 140, "forms": 60, "paths": 888}, "r²SCAN": {"forms": 11, "paths": 11, "further_tops_looked_at": 19}}, "forms": [{"form": "A", "S": {"height_A": 1.21, "neighbours_A": {"Cu": [2.24, 2.35, 2.35, 2.37, 2.45, 2.45, 2.46, 2.46, 2.46]}, "next_atom_beyond_those_A": 3.22, "Voronoi_volume_A3": 11.1, "from_the_nearest_Cu_site_A": 0.37, "Bader_charge_e": -0.82}, "Cu_atom_farthest_off_a_site": {"height_A": 0.01, "neighbours_A": {"Cu": [2.25, 2.26, 2.39, 2.39, 2.49, 2.49, 2.5, 2.5, 2.58, 2.6, 2.77]}, "next_atom_beyond_those_A": 3.43, "Voronoi_volume_A3": 10.8, "from_the_nearest_Cu_site_A": 1.73}, "S_to_that_A": 4.9, "host_atoms_well_off_their_sites": 1, "over_the_lowest_form_eV": {"r²SCAN": 0.0}}, {"form": "B", "S": {"height_A": 0.0, "neighbours_A": {"Cu": [2.2, 2.2, 2.24, 2.28, 2.33, 2.34]}, "next_atom_beyond_those_A": 2.89, "Voronoi_volume_A3": 11.3, "from_the_nearest_Cu_site_A": 1.74, "Bader_charge_e": -0.79}, "over_the_lowest_form_eV": {"r²SCAN": 0.1}}, {"form": "C", "S": {"height_A": 0.0, "neighbours_A": {"Cu": [2.19, 2.19, 2.36, 2.37, 2.37, 2.37, 2.43, 2.45, 2.46]}, "next_atom_beyond_those_A": 3.21, "Voronoi_volume_A3": 10.4, "from_the_nearest_Cu_site_A": 1.84, "Bader_charge_e": -0.82}, "over_the_lowest_form_eV": {"r²SCAN": 0.11}}, {"form": "D", "S": {"height_A": 0.48, "neighbours_A": {"Cu": [2.33, 2.34, 2.38, 2.54, 2.56, 2.66, 2.67]}, "next_atom_beyond_those_A": 2.96, "Voronoi_volume_A3": 14.3, "from_the_nearest_Cu_site_A": 0.68, "Bader_charge_e": -0.7}, "Cu_atom_farthest_off_a_site": {"height_A": 0.04, "neighbours_A": {"Cu": [2.23, 2.25, 2.37, 2.37, 2.47, 2.47, 2.48, 2.48, 2.53, 2.7]}, "next_atom_beyond_those_A": 2.92, "Voronoi_volume_A3": 10.7, "from_the_nearest_Cu_site_A": 1.72}, "S_to_that_A": 5.42, "host_atoms_well_off_their_sites": 1, "over_the_lowest_form_eV": {"r²SCAN": 0.66}}, {"form": "E", "S": {"height_A": 0.08, "neighbours_A": {"Cu": [2.18, 2.24, 2.25, 2.34, 2.36, 2.42, 2.45, 2.59]}, "next_atom_beyond_those_A": 2.91, "Voronoi_volume_A3": 11.5, "from_the_nearest_Cu_site_A": 1.87, "Bader_charge_e": -0.79}, "host_atoms_well_off_their_sites": 1, "over_the_lowest_form_eV": {"r²SCAN": 0.66}}, {"form": "F", "S": {"height_A": 0.11, "neighbours_A": {"Cu": [2.36, 2.38, 2.39, 2.4, 2.41, 2.48, 2.55, 2.7, 2.71, 2.87]}, "next_atom_beyond_those_A": 3.34, "Voronoi_volume_A3": 12.3, "from_the_nearest_Cu_site_A": 0.42, "Bader_charge_e": -0.78}, "Cu_atom_farthest_off_a_site": {"height_A": 0.24, "neighbours_A": {"Cu": [2.22, 2.29, 2.33, 2.34, 2.43, 2.45, 2.5, 2.54, 2.68]}, "next_atom_beyond_those_A": 3.16, "Voronoi_volume_A3": 11.8, "from_the_nearest_Cu_site_A": 1.79}, "S_to_that_A": 3.97, "host_atoms_well_off_their_sites": 2, "over_the_lowest_form_eV": {"r²SCAN": 1.05}}], "lowest_form_over_the_lowest_state_of_S_here_eV": {"r²SCAN": 0.22, "PBEsol": 0.22, "RPBE": 0.2}, "main_hops": [{"hop": 1, "between_forms": ["D", "C"], "atoms_that_move_A": [["Cu", 2.7], ["Cu", 2.63], ["S", 2.14]], "S_at_the_top": {"height_A": 0.0, "neighbours_A": {"Cu": [2.21, 2.25, 2.25, 2.38, 2.38]}, "next_atom_beyond_those_A": 2.73, "Voronoi_volume_A3": 13.0, "Bader_charge_e": -0.72}, "top_over_its_two_ends_eV": {"r²SCAN": [0.3, 0.85]}, "top_over_the_lowest_form_eV": {"r²SCAN": 0.96}}, {"hop": 2, "between_forms": ["one that isn't listed", "one that isn't listed"], "atoms_that_move_A": [["Cu", 1.91], ["S", 1.8], ["Cu", 1.51], ["Cu", 0.82]], "S_at_the_top": {"height_A": 0.55, "neighbours_A": {"Cu": [2.18, 2.19, 2.3, 2.38, 2.39, 2.4, 2.53]}, "next_atom_beyond_those_A": 2.8, "Voronoi_volume_A3": 11.5, "Bader_charge_e": -0.78}, "top_over_the_lowest_form_eV": {"r²SCAN": 1.28}}, {"hop": 3, "between_forms": ["F", "E"], "atoms_that_move_A": [["Cu", 2.47], ["S", 2.4], ["Cu", 2.03]], "S_at_the_top": {"height_A": 0.06, "neighbours_A": {"Cu": [2.28, 2.33, 2.36, 2.38, 2.44, 2.45]}, "next_atom_beyond_those_A": 2.92, "Voronoi_volume_A3": 12.9, "Bader_charge_e": -0.74}, "top_over_its_two_ends_eV": {"r²SCAN": [0.26, 0.64]}, "top_over_the_lowest_form_eV": {"r²SCAN": 1.31}}], "lowest_route_along_[001]": {"hops_in_a_repeat": 2, "repeat_A": {"[001]": 3.58, "[2-30]": 0.0}, "highest_hop": 1, "migration_barrier_eV": {"r²SCAN": 0.96, "PBEsol": 1.05, "RPBE": 0.81}}, "lowest_route_along_[2-30]": {"highest_hop": 3, "migration_barrier_eV": {"r²SCAN": 1.31, "PBEsol": 1.41, "RPBE": 1.12}}}], "result": {"in the perfect crystal": {"carried_in_r²SCAN_by": "S in place of Cu, with one Cu vacancy", "activation_energy_eV": {"r²SCAN": 1.47, "PBEsol": 1.61, "RPBE": 1.28}}, "along [001]": {"carried_in_r²SCAN_by": "S in place of Cu, with one Cu vacancy", "activation_energy_eV": {"r²SCAN": 0.85, "PBEsol": 0.9, "RPBE": 0.7}}, "along [2-30]": {"carried_in_r²SCAN_by": "S in place of Cu, with one Cu vacancy", "activation_energy_eV": {"r²SCAN": 1.45, "PBEsol": 1.48, "RPBE": 1.21}}, "segregation_energy_eV_negative_if_bound": {"r²SCAN": -0.88, "PBEsol": -0.84, "RPBE": -0.74}, "easiest_top_over_the_lowest_state_in_the_perfect_crystal_eV": {"r²SCAN": -0.03, "PBEsol": 0.06, "RPBE": -0.04}, "easiest_direction_less_the_perfect_crystal_eV": {"r²SCAN": -0.63, "PBEsol": -0.71, "RPBE": -0.58}, "agreement": "The methods agree on the sign. In r²SCAN, PBEsol and RPBE the activation energy is lower along the boundary. They span 0.13 eV, or 18% of the largest.", "with_the_segregation_energy_counted": {"about": "That difference plus the segregation energy is the change in the activation energy of the flux of S, while it's dilute and in equilibrium with the perfect crystal. A strongly bound one soon fills its sites, and then gains less.", "easiest_direction_less_the_perfect_crystal_eV": {"r²SCAN": -1.51, "PBEsol": -1.55, "RPBE": -1.32}, "agreement": "The methods agree on the sign. In r²SCAN, PBEsol and RPBE that flux has a lower activation energy along the boundary. They span 0.23 eV, or 15% of the largest."}, "log10_rates": {"about": "The common logarithm of (kT/h) exp(−E/kT), per second, with that activation energy as E. The prefactor is assumed, and entropies and correlation are left out, so it may be off by a few powers of ten.", "at_100_C": {"easiest direction": {"r²SCAN": 1.4, "PBEsol": 0.7, "RPBE": 3.4, "spread": 2.7}, "perfect crystal": {"r²SCAN": -7.0, "PBEsol": -8.9, "RPBE": -4.4, "spread": 4.5}}, "at_400_C": {"easiest direction": {"r²SCAN": 6.8, "PBEsol": 6.4, "RPBE": 7.9, "spread": 1.5}, "perfect crystal": {"r²SCAN": 2.1, "PBEsol": 1.1, "RPBE": 3.6, "spread": 2.5}}}}, "structures": {"of": "S in place of Cu, with one Cu vacancy, at the boundary, relaxed in r²SCAN", "cell_A": [[5.3635, 6.4461, 0.0], [-5.3635, 6.4461, 0.0], [0.0, 0.0, 25.2424]], "boundary_at_z_A": 12.62, "symbols": "Cu Cu Cu Cu Cu Cu Cu Cu Cu Cu Cu Cu Cu Cu Cu Cu Cu Cu Cu Cu Cu Cu Cu Cu Cu Cu Cu Cu Cu Cu Cu Cu Cu Cu Cu Cu Cu Cu Cu Cu Cu Cu Cu Cu Cu Cu Cu Cu Cu Cu Cu Cu Cu Cu Cu Cu Cu Cu Cu Cu Cu Cu Cu Cu Cu Cu Cu Cu Cu Cu Cu Cu Cu Cu Cu Cu Cu Cu Cu Cu Cu Cu Cu Cu Cu Cu Cu Cu Cu Cu Cu Cu Cu Cu Cu Cu Cu Cu Cu Cu Cu Cu Cu Cu Cu Cu Cu Cu Cu Cu Cu Cu Cu Cu Cu Cu Cu Cu Cu Cu Cu Cu Cu Cu Cu Cu Cu Cu Cu Cu Cu Cu Cu Cu Cu Cu Cu Cu Cu Cu Cu Cu Cu Cu Cu Cu Cu Cu S", "lowest_form_A": [[-0.0, 8.95, 0.0], [1.79, 12.72, 0.0], [-0.0, 11.37, 1.13], [1.79, 7.45, 1.27], [1.79, 9.88, 1.74], [1.79, 9.88, 23.51], [1.79, 7.45, 23.97], [-0.0, 11.37, 24.11], [1.79, 2.5, 0.0], [3.58, 6.27, 0.0], [1.79, 4.93, 1.13], [3.58, 1.01, 1.27], [3.58, 3.43, 1.74], [3.58, 3.43, 23.51], [3.58, 1.01, 23.97], [1.79, 4.93, 24.11], [3.58, 8.95, 0.0], [5.36, 12.72, 0.0], [3.58, 11.37, 1.13], [5.36, 7.45, 1.27], [5.36, 9.88, 1.74], [5.36, 9.88, 23.51], [5.36, 7.45, 23.97], [3.58, 11.37, 24.11], [1.79, 12.38, 2.46], [-0.0, 8.44, 2.73], [-0.01, 10.85, 3.45], [1.78, 6.93, 3.83], [1.78, 9.37, 4.31], [1.78, 11.84, 4.89], [-0.02, 7.89, 5.28], [-0.01, 10.35, 5.88], [-1.79, 6.36, 6.32], [1.76, 8.86, 6.8], [1.77, 11.31, 7.39], [-0.02, 7.35, 7.76], [-0.03, 9.84, 8.39], [-0.0, 12.31, 8.8], [1.74, 8.39, 9.2], [1.71, 10.84, 9.94], [-0.04, 6.76, 10.17], [-0.16, 9.32, 11.28], [0.01, 11.94, 11.36], [-0.0, 6.54, 12.58], [1.75, 10.66, 12.72], [1.74, 8.18, 13.57], [0.02, 12.1, 13.92], [-0.02, 9.63, 14.33], [-0.02, 7.09, 14.96], [1.79, 11.04, 15.33], [1.76, 8.59, 15.94], [0.02, 12.54, 16.41], [-0.0, 10.05, 16.87], [-0.01, 7.56, 17.43], [1.8, 11.5, 17.86], [1.78, 9.02, 18.41], [-1.78, 6.53, 18.9], [-0.0, 10.49, 19.36], [-0.0, 8.01, 19.94], [1.79, 11.96, 20.34], [1.79, 9.46, 20.92], [1.79, 7.0, 21.41], [0.0, 10.92, 21.79], [0.0, 8.48, 22.51], [1.79, 12.42, 22.78], [3.57, 5.94, 2.46], [1.79, 1.99, 2.73], [1.79, 4.4, 3.45], [3.58, 0.48, 3.82], [3.58, 2.93, 4.31], [3.57, 5.41, 4.9], [1.8, 1.44, 5.28], [1.8, 3.89, 5.9], [0.01, -0.06, 6.32], [3.58, 2.41, 6.83], [3.58, 4.87, 7.38], [1.82, 0.92, 7.75], [1.83, 3.35, 8.46], [1.79, 5.79, 8.8], [3.64, 4.35, 9.96], [1.82, 0.47, 10.17], [2.24, 2.74, 11.36], [1.83, 5.25, 11.37], [3.63, 1.9, 9.38], [1.81, 0.36, 12.56], [3.67, 4.22, 12.75], [3.68, 1.72, 13.28], [1.82, 5.58, 13.93], [1.87, 3.13, 14.24], [1.86, 0.67, 14.98], [3.59, 4.62, 15.36], [3.6, 2.14, 15.88], [1.77, 6.08, 16.41], [1.82, 3.59, 16.84], [1.82, 1.11, 17.44], [3.58, 5.08, 17.86], [3.58, 2.58, 18.4], [0.01, 0.1, 18.9], [1.8, 4.04, 19.35], [1.8, 1.57, 19.94], [3.58, 5.52, 20.34], [3.58, 3.02, 20.92], [3.58, 0.56, 21.41], [1.79, 4.47, 21.79], [1.79, 2.03, 22.51], [3.58, 5.97, 22.78], [5.36, 12.38, 2.46], [3.57, 8.44, 2.72], [3.57, 10.84, 3.45], [5.36, 6.93, 3.82], [5.37, 9.37, 4.29], [5.36, 11.83, 4.91], [3.57, 7.9, 5.27], [3.57, 10.34, 5.89], [1.76, 6.38, 6.32], [5.37, 8.87, 6.76], [5.36, 11.28, 7.42], [3.54, 7.36, 7.72], [3.55, 9.83, 8.4], [3.56, 12.27, 8.82], [5.35, 8.35, 9.11], [5.36, 10.65, 10.03], [3.6, 6.88, 10.14], [3.41, 9.41, 11.09], [3.53, 11.87, 11.35], [5.42, 8.11, 11.4], [3.6, 6.77, 12.6], [5.34, 10.44, 12.64], [5.37, 8.14, 13.69], [3.57, 12.05, 13.88], [3.56, 9.6, 14.33], [3.55, 7.12, 15.02], [5.38, 11.0, 15.3], [5.39, 8.59, 16.01], [3.59, 12.5, 16.4], [3.57, 10.03, 16.86], [3.57, 7.56, 17.46], [5.37, 11.48, 17.85], [5.38, 9.02, 18.44], [1.78, 6.54, 18.9], [3.58, 10.47, 19.35], [3.58, 8.01, 19.95], [5.37, 11.95, 20.34], [5.37, 9.46, 20.93], [5.37, 7.0, 21.41], [3.58, 10.91, 21.79], [3.58, 8.48, 22.51], [5.36, 12.42, 22.78], [1.7, 7.74, 11.38]], "top_of_the_easiest_route_A": [[0.0, 8.95, 0.0], [1.79, 12.72, 0.0], [0.0, 11.37, 1.13], [1.79, 7.45, 1.27], [1.79, 9.88, 1.74], [1.79, 9.88, 23.51], [1.79, 7.45, 23.97], [0.0, 11.37, 24.11], [1.79, 2.5, 0.0], [3.58, 6.27, 0.0], [1.79, 4.93, 1.13], [3.58, 1.01, 1.27], [3.58, 3.43, 1.74], [3.58, 3.43, 23.51], [3.58, 1.01, 23.97], [1.79, 4.93, 24.11], [3.58, 8.95, 0.0], [5.36, 12.72, 0.0], [3.58, 11.37, 1.13], [5.36, 7.45, 1.27], [5.36, 9.88, 1.74], [5.36, 9.88, 23.51], [5.36, 7.45, 23.97], [3.58, 11.37, 24.11], [1.79, 12.42, 2.45], [0.0, 8.47, 2.74], [0.0, 10.91, 3.44], [1.79, 7.0, 3.83], [1.79, 9.46, 4.31], [1.8, 11.95, 4.89], [0.0, 8.01, 5.3], [0.0, 10.48, 5.86], [-1.76, 6.52, 6.33], [1.8, 9.02, 6.81], [1.81, 11.5, 7.35], [0.02, 7.55, 7.81], [0.01, 10.05, 8.3], [-0.03, 12.52, 8.82], [1.79, 8.58, 9.31], [1.84, 11.1, 9.83], [0.05, 7.03, 10.28], [-0.05, 12.11, 11.32], [0.03, 6.38, 12.72], [1.69, 10.65, 12.53], [1.68, 8.15, 11.98], [-0.04, 11.9, 13.91], [0.16, 9.29, 14.17], [0.04, 6.8, 15.09], [1.74, 10.79, 15.32], [1.77, 8.34, 15.9], [-0.02, 12.3, 16.46], [0.02, 9.82, 16.86], [0.02, 7.36, 17.49], [1.78, 11.33, 17.86], [1.78, 8.86, 18.43], [-1.78, 6.38, 18.92], [0.01, 10.35, 19.36], [0.01, 7.89, 19.97], [1.79, 11.86, 20.35], [1.78, 9.37, 20.94], [1.78, 6.92, 21.42], [0.0, 10.85, 21.8], [0.0, 8.44, 22.52], [1.79, 12.39, 22.79], [3.58, 5.97, 2.45], [1.79, 2.03, 2.74], [1.79, 4.46, 3.45], [3.58, 0.55, 3.83], [3.58, 3.01, 4.31], [3.57, 5.5, 4.89], [1.8, 1.55, 5.3], [1.79, 4.01, 5.89], [0.0, 0.08, 6.34], [3.58, 2.56, 6.82], [3.56, 5.04, 7.36], [1.81, 1.09, 7.79], [1.8, 3.56, 8.39], [1.76, 6.04, 8.84], [3.61, 2.12, 9.32], [3.56, 4.6, 9.86], [1.8, 0.65, 10.22], [1.84, 3.08, 10.92], [1.84, 5.52, 11.38], [5.5, 3.32, 10.71], [1.71, 0.27, 12.64], [3.6, 4.12, 12.61], [3.53, 1.31, 13.82], [1.85, 5.38, 13.94], [1.84, 2.95, 14.35], [1.74, 0.43, 15.1], [3.65, 4.33, 15.33], [3.6, 1.92, 16.07], [1.8, 5.82, 16.44], [1.79, 3.39, 16.88], [1.79, 0.93, 17.53], [3.58, 4.86, 17.88], [3.59, 2.42, 18.47], [-0.01, -0.05, 18.94], [1.78, 3.89, 19.37], [1.79, 1.45, 19.98], [3.57, 5.4, 20.35], [3.58, 2.93, 20.95], [3.58, 0.48, 21.42], [1.78, 4.4, 21.8], [1.79, 1.99, 22.52], [3.57, 5.94, 22.79], [5.37, 12.42, 2.46], [3.58, 8.47, 2.73], [3.58, 10.91, 3.45], [5.37, 7.0, 3.83], [5.37, 9.45, 4.31], [5.37, 11.94, 4.9], [3.58, 8.0, 5.29], [3.58, 10.47, 5.88], [1.78, 6.52, 6.33], [5.37, 9.0, 6.8], [5.37, 11.47, 7.39], [3.55, 7.53, 7.79], [3.58, 10.02, 8.38], [3.62, 12.51, 8.84], [5.35, 8.56, 9.23], [5.34, 10.96, 9.99], [3.48, 7.11, 10.26], [3.46, 9.55, 11.01], [3.53, 12.0, 11.36], [5.34, 8.12, 11.54], [3.53, 6.75, 12.69], [5.39, 10.37, 12.65], [5.31, 8.04, 13.82], [3.5, 11.72, 13.89], [3.16, 9.18, 13.91], [3.55, 6.88, 15.08], [5.3, 10.72, 15.26], [5.34, 8.37, 16.12], [3.56, 12.29, 16.41], [3.52, 9.83, 16.83], [3.54, 7.37, 17.5], [5.34, 11.3, 17.84], [5.34, 8.87, 18.49], [1.78, 6.37, 18.93], [3.56, 10.34, 19.36], [3.56, 7.89, 19.98], [5.35, 11.84, 20.34], [5.35, 9.37, 20.95], [5.36, 6.93, 21.42], [3.57, 10.85, 21.8], [3.57, 8.44, 22.52], [5.36, 12.38, 22.78], [-0.86, 8.38, 12.01]]}, "notes_on_the_results": {"doubts": ["For S as an interstitial, or on a site beside an interstitial Cu atom, at the boundary: its highest hop along [001] moves 3 atoms at once, by 7.5 Å in all, in a cell only 8.4 Å wide, so its barrier may depend on that width.", "For S as an interstitial, or on a site beside an interstitial Cu atom, at the boundary: its highest hop along [2-30] moves 3 atoms at once, by 6.9 Å in all, in a cell only 8.4 Å wide, so its barrier may depend on that width."]}, "run_times": ["search for forms and paths on the learned potential PET-MAD, 22 runs (107 to 151 atoms): 2 to 5,277 s each on 8 vCPUs (AMD EPYC, Intel Xeon).", "search for forms and paths on the learned potential PET-MAD, 2 runs (149 to 151 atoms): 1,822 to 5,148 s each on 16 vCPUs (Intel Xeon).", "force constants on the learned potential PET-MAD, from which DFT's optimiser starts, 20 runs (149 to 151 atoms): 47 to 372 s each on 8 vCPUs (AMD EPYC, Intel Xeon).", "r²SCAN relaxations of forms, paths and saddles in the DFT code, 26 runs (149 to 151 atoms): 11 to 123 s each on one H100.", "r²SCAN single point, with a search for lower electronic states, in the DFT code, 19 runs (107 to 151 atoms): 41 to 66 s each on one H100.", "PBEsol stresses of the perfect crystal, for its lattice, in the DFT code (1 atoms): 4 s on 16 vCPUs (AMD EPYC).", "PBEsol single point, with a search for lower electronic states, in the DFT code, 10 runs (149 to 151 atoms): 23 to 31 s each on one H100.", "RPBE stresses of the perfect crystal, for its lattice, in the DFT code (1 atoms): 5 s on 16 vCPUs (AMD EPYC).", "RPBE single point, with a search for lower electronic states, in the DFT code, 10 runs (149 to 151 atoms): 24 to 41 s each on one H100.", "r²SCAN single point, with a search for lower electronic states, in the DFT code, 4 runs (107 to 150 atoms): 30 to 49 s each on one H200.", "PBEsol single point, with a search for lower electronic states, in the DFT code (150 atoms): 27 s on one H200.", "RPBE single point, with a search for lower electronic states, in the DFT code (150 atoms): 25 s on one H200.", "r²SCAN relaxations of forms, paths and saddles in the DFT code, 4 runs (107 to 108 atoms): 102 to 197 s each on 8 vCPUs (AMD EPYC).", "PBEsol single point, with a search for lower electronic states, in the DFT code, 4 runs (107 to 108 atoms): 311 to 346 s each on 8 vCPUs (AMD EPYC).", "RPBE single point, with a search for lower electronic states, in the DFT code, 4 runs (107 to 108 atoms): 335 to 354 s each on 8 vCPUs (AMD EPYC).", "r²SCAN single point, with a search for lower electronic states, in the DFT code (108 atoms): 371 s on 16 vCPUs (AMD EPYC)."]}